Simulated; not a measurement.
{"material": "Fm-3m VN(100) on P4/nmm PbBrF(001)", "family": "metals on semiconductors and insulators", "design": {"substrate": "PbBrF", "film": "VN", "fit": 1}, "method": "One abrupt interface between two stoichiometric slabs in vacuum, at 0 K, with the film strained to the substrate. Indices are on the axes of each space group's standard setting. Each crystal was relaxed beforehand in r²SCAN+rVV10 in VASP. The learned potential PET-MAD ranked its faces and endings, and with D3 chose the arrangement, and but for magnetic metals and some other magnets set the film's thinning and inner displacements and each slab's far face, which DFT holds as they are. r²SCAN+rVV10 in our DFT code (PAW, 480 eV, dipole correction) relaxed up to 6 Å on each side of the interface, and the same atoms of each slab alone, for up to three pairs of endings. The values are those of the pair with the highest work of separation less the cost of its two cuts, which is the potential's less what the bare slabs gain in DFT. Band edges are those of the unstrained bulk crystals in HSE06, plus any spin–orbit shift from r²SCAN in VASP, lined up by the atoms' potentials in each slab's middle, and followed to the interface along any field there.", "check_against_measurements": {"summary": "The barriers were compared with published measurements on 249 pairs, whatever face was measured and with a pair's two barriers related by its measured gap, and were 0.45 eV off for electrons and 0.53 for holes (root mean square), with the largest misses on wide gaps. Their differences between two substrates under one metal beat predicting none, though for electrons only narrowly without the gaps of over 5 eV, but those between two metals on one substrate didn't: they were 0.44 eV off against 0.38, though 70% of those measured at 0.2 eV or more had the right sign. The works were compared with those of 62 pairs, mostly from liquid drops on ceramics or glass and then raised by 28% (the median by which the solid metals' calculated surface energies exceed their liquids' measured surface tensions), and were 0.76 J/m² too high on average, most of all on nitrides, SiC and diamond, and their differences were worse than predicting none (1.04 against 0.54 J/m²). The dipole is unchecked. Where two metals' barriers were calculated to differ by 0.65 eV or more, the measured difference was typically a third of that, so a ranking of metals is the calculation's, and may not hold in real contacts. The 25 electron barriers that were calculated at 0.6 eV or less, with 1.5 eV or more for holes, were 0.5 eV too low on average. About a fifth of the library was added after this comparison: most of its magnets, ordered alloys and semimetals, every crystal of over 24 atoms, and those with Pr, Nd or a noble gas. Eleven electron barriers with those metals, seven of them Cr's, were then 0.77 eV off, or 0.43 without Cr on BN, which was 2.2 eV too low. Three more were stopped unfinished.", "properties": {"electron barrier": {"bar": "missed, with an error in a change of substrate of 0.63 eV, against a bar of 0.40 and 1.31 for predicting no change", "least_change_taken_as_resolved": "0.65 eV"}, "hole barrier": {"bar": "missed, with an error in a change of substrate of 0.80 eV, against a bar of 0.40 and 1.71 for predicting no change", "least_change_taken_as_resolved": "0.8 eV"}}, "failed": {"a barrier's change between two metals on one substrate": "an error of 0.44 eV, against a bar of 0.40 and 0.38 for predicting no change", "work of separation": "an error in a change of 1.04 J/m², against a bar of 0.45 and 0.54 for predicting no change"}}, "warnings": ["VN is taken to have no magnetic order, and so has no spin here, whether or not r²SCAN would give it a moment.", "Nothing tests how far the two crystals would react in time, or whether this interface could be grown. Other faces, endings or oxygen contents can give very different values."], "caution": "Some of these results are doubtful; see the notes after them.", "substrate": {"formula": "PbBrF", "space_group": "P4/nmm", "lattice_lengths_A": [4.174, 4.174, 7.55], "face": "(001)", "cells_in_the_ending": 1, "outer_planes_before_relaxing": "Br, Pb at 1.2 Å, F₂ at 2.6 Å", "on_the_relaxed_bare_face": "each element's outermost atom lies at a depth of 0.0 Å for Br, 1.3 Å for Pb and 2.7 Å for F", "r2scan_rvv10_gap_without_spin_orbit_coupling_eV": 2.93, "spin_orbit_coupling_included": true, "bare_ionisation_energy_eV": 7.61}, "film": {"formula": "VN", "space_group": "Fm-3m", "lattice_lengths_A": [4.099, 4.099, 4.099], "face": "(100)", "cells_in_the_ending": 1, "outer_planes_before_relaxing": "VN, VN at 2.0 Å", "on_the_relaxed_bare_face": "each element's outermost atom lies at a depth of 0.0 Å for N and 0.2 Å for V", "note": "The lattice lengths are the unstrained crystal's, and the bare levels the strained film's.", "bare_work_function_eV": 3.71}, "fit": "2 cells of VN(100) on 1 of PbBrF(001), with [010] along [100], in 17.4 Å² and 42 atoms; the film is strained by +1.8% and +1.8% in the plane and −0.8% along its normal", "values": {"hole_barrier_eV": 3.35, "work_of_separation_J_per_m2": 0.5, "shortest_distance_across_A": 2.86, "interface_dipole_eV": -0.55}, "standard_errors": {"hole_barrier_eV": 0.2, "interface_dipole_eV": 0.2}, "definitions": {"hole_barrier_eV": "The Fermi level less the substrate's valence edge.", "work_of_separation_J_per_m2": "The energy to part the interface into two relaxed slabs, with the film still strained.", "shortest_distance_across_A": "The shortest distance between an atom of the substrate and one of the film.", "interface_dipole_eV": "How far joining raises the film's levels against the substrate's, from where a common vacuum level puts them.", "standard_errors": "Rough allowances for tied endings, a field in a slab, charge in r²SCAN's bands or a semimetal's gap on the k-mesh. They aren't statistical, and leave out the method's own error."}, "search": ["the learned potential PET-MAD, with D3's dispersion, relaxed 32 placings, and has a work of separation of 0.70 J/m² for this one", "PbBrF ends, before relaxing and in one cell of its face, in Br, Pb at 1.2 Å, F₂ at 2.6 Å", "VN ends, before relaxing and in one cell of its face, in VN, VN at 2.0 Å"], "bonding": "shortest distance across 2.86 Å (V–Br, the film's atom first); contacts within 1.17 times their covalent radii and 0.7 Å of both atoms' shortest: V–Br 5.7 per nm² at 2.86 Å", "structure": {"cell_A": [[4.174, 0.0, 0.0], [0.0, 4.174, 0.0], [0.0, 0.0, 48.0]], "symbols": "Br Pb F F Pb Br Br Pb F F Pb Br Br Pb F F Pb Br V N V N V N V N V N V N V N V N V N V N V N V N", "substrate_atoms": 18, "positions_from_the_learned_potential_A": [[2.09, 0.01, 7.25], [4.17, 2.08, 8.53], [0.0, 0.0, 9.99], [2.09, 2.09, 9.99], [2.09, 0.0, 11.45], [0.0, 2.09, 12.66], [2.09, 0.0, 14.92], [0.0, 2.09, 16.11], [0.0, 0.0, 17.57], [2.09, 2.09, 17.57], [2.09, 0.0, 19.02], [0.0, 2.09, 20.21], [2.09, 0.0, 22.47], [4.16, 2.09, 23.56], [0.0, 4.17, 25.11], [2.09, 2.09, 25.1], [2.08, 0.0, 26.47], [0.02, 2.07, 27.84], [2.16, 2.02, 40.52], [0.08, 2.03, 40.75], [2.17, 4.11, 38.72], [2.17, 2.02, 38.63], [2.16, 2.02, 36.61], [2.16, 4.11, 36.61], [2.3, 3.99, 34.66], [2.13, 1.97, 34.61], [2.31, 2.07, 32.57], [2.14, 4.12, 32.61], [2.24, 4.05, 30.76], [2.17, 2.02, 30.54], [0.08, 4.11, 40.52], [2.17, 4.11, 40.75], [0.08, 2.02, 38.72], [0.08, 4.11, 38.63], [0.07, 4.11, 36.61], [0.07, 2.02, 36.61], [4.15, 2.13, 34.59], [0.15, 4.16, 34.61], [0.0, 3.98, 32.57], [0.17, 1.94, 32.58], [4.14, 2.14, 30.67], [0.09, 4.12, 30.55]], "relaxed_positions_A": [[2.09, 0.01, 7.25], [4.17, 2.08, 8.53], [0.0, 0.0, 9.99], [2.09, 2.09, 9.99], [2.09, 0.0, 11.45], [0.0, 2.09, 12.66], [2.09, 0.0, 14.92], [0.0, 2.09, 16.11], [0.0, 0.0, 17.57], [2.09, 2.09, 17.57], [2.09, 0.0, 19.02], [0.0, 2.09, 20.21], [2.09, 0.0, 22.47], [4.18, 2.08, 23.66], [0.01, 4.17, 25.12], [2.09, 2.08, 25.12], [2.09, -0.0, 26.55], [0.02, 2.07, 27.77], [2.17, 2.02, 40.45], [0.08, 2.02, 40.68], [2.18, 4.1, 38.66], [2.18, 2.02, 38.57], [2.17, 2.02, 36.55], [2.17, 4.1, 36.55], [2.26, 4.0, 34.57], [2.11, 1.97, 34.55], [2.29, 2.12, 32.52], [2.1, 4.17, 32.54], [2.2, 4.06, 30.68], [2.15, 2.03, 30.46], [0.08, 4.1, 40.45], [2.17, 4.1, 40.68], [0.09, 2.02, 38.66], [0.09, 4.1, 38.57], [0.08, 4.1, 36.55], [0.08, 2.02, 36.55], [4.13, 2.14, 34.55], [0.12, 4.16, 34.55], [-0.02, 3.98, 32.52], [0.15, 1.94, 32.54], [4.17, 2.11, 30.63], [0.07, 4.12, 30.46]], "largest_force_eV_per_A": 0.059}, "notes_on_the_results": {"known_limit": "Against measurements of liquid metals on crystals with a gap, this method's works of separation did worse than predicting no change. They are those of ideal, clean faces, and can be many times the measured ones, above all on diamond, SiC and nitrides. ", "warnings": ["The Fermi level has reached r²SCAN's own conduction band, whose carriers hold it back, so the barriers are less sure. The edges are read just behind the relaxed atoms.", "A negative barrier's size isn't reliable, since the edges were corrected after the charge had settled, and the k-mesh misses the band's extremum. It means that there is little or no barrier, and that the other is about the gap."]}, "run_times": ["structure search with the learned potential PET-MAD and D3 (42 atoms): 105 s on 16 vCPUs (Intel Xeon).", "r²SCAN+rVV10 potentials and edges of a bulk crystal in our DFT code (6 atoms): 6 s on 16 vCPUs (AMD EPYC).", "HSE06 band edges of a bulk crystal in our DFT code (6 atoms): 7 s on 16 vCPUs (AMD EPYC).", "r²SCAN+rVV10 relaxation of a slab in our DFT code, 3 runs (18 to 42 atoms): 33 to 234 s each on 16 vCPUs (Intel Xeon).", "r²SCAN+rVV10 single point of a slab in our DFT code, 3 runs (18 to 42 atoms): 36 to 187 s each on 16 vCPUs (Intel Xeon)."]}